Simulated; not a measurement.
{"formula": "LaY3V4O16", "space_group": "C222", "property": "effective masses", "method": {"name": "r²SCAN without spin–orbit coupling or phonons, as the bare bands' conductivity masses, averaged over each edge's carriers at 300 K", "program": "The DFT code and BoltzTraP2 26.3.1", "known_error": "We have no test on bands as narrow as its holes', whose masses depend strongly on the functional, and whose real carriers often hop as small polarons, while in our tests the electrons' masses of 12 semiconductors were 8% off HSE06's."}, "notes": ["A carrier's mass is the harmonic mean over directions.", "The distance to the next band is the least at one k-point, among the states within 0.1 eV of the edge.", "The calculated cell is nearly 2 copies of a smaller one. That folds the bands, so the next band can be the same one, brought from another wavevector.", "The remaining notes are on the crystal's structure and ground state.", "In our tests on thirteen oxides of pentavalent V, the gap in r²SCAN was from 13% narrower than the measured one to 30% wider, and more often wider."], "structure": {"cell": {"a": 6.353, "b": 10.169, "c": 10.232}, "sites": [["La", "2a", 0, 0, 0], ["Y", "2c", 0.5, 0, 0.5], ["Y", "4k", 0.25, 0.25, 0.2549], ["V", "2b", 0, 0.5, 0], ["V", "2d", 0, 0, 0.5], ["V", "4k", 0.25, 0.25, 0.7403], ["O", "8l", 0.0745, 0.1621, 0.831], ["O", "8l", 0.0768, 0.3428, 0.6518], ["O", "8l", 0.1656, 0.4064, 0.0931], ["O", "8l", 0.1719, 0.0914, 0.4089]], "relaxed_in": "r²SCAN", "starting_structure": "a guess, made by putting other elements into another crystal's structure, and relaxing or resizing it with learned potentials"}, "values": {"electron_mass_mₑ": 1.3, "electron_masses_by_direction_mₑ": {"along a": 1.1, "along b": 1.4, "along c": 1.4}, "electron_density_of_states_mass_mₑ": 1.2, "effective_density_of_conduction_states_at_300_K_per_cm3": 3.5e+19, "distance_to_the_next_conduction_band_eV": 0.33, "hole_mass_mₑ": 4.7, "hole_masses_by_direction_mₑ": {"along b": 3.5, "along c": 4.6, "along a": 7.3}, "hole_density_of_states_mass_mₑ": 6.6, "effective_density_of_valence_states_at_300_K_per_cm3": 4.2e+20, "distance_to_the_next_valence_band_eV": 0.01}, "ground_state": {"method": "r²SCAN", "program": "dft", "energy_above_hull_meV_per_atom": 9, "magnetic_order": "none"}, "run_times": {"this_property": ["r²SCAN single point with band energies, 5 runs (24 atoms, 32 k-points): from 13 s (bands at 40 k-points) to 55 s (bands at 320 k-points) on 16 vCPUs (AMD EPYC), summing to 3.2 min.", "r²SCAN single point with band energies (24 atoms, 32 k-points, bands at 1 k-point): 20 s on 4 vCPUs (AMD EPYC).", "BoltzTraP2, band interpolation and Boltzmann transport (24 atoms, 10 bands, 493 irreducible k-points): 5 s on 4 vCPUs (Intel Xeon).", "Together these used 54 vCPU-minutes."]}}